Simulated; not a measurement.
{"material": "I4₁/amd CaCrO₄(110) on Pnma CaH₂(001)", "family": "junctions of semiconductors and insulators", "design": {"substrate": "CaH2", "film": "CaCrO4", "fit": 1}, "method": "One abrupt interface between two stoichiometric slabs in vacuum, at 0 K, with the film strained to the substrate. Indices are on the axes of each space group's standard setting. Each crystal was relaxed beforehand in r²SCAN+rVV10 in VASP. The learned potential PET-MAD ranked its faces and endings, and with D3 chose the arrangement, and but for magnetic metals and some other magnets set the film's thinning and inner displacements and each slab's far face, which DFT holds as they are. r²SCAN+rVV10 in our DFT code (PAW, 480 eV, dipole correction) relaxed up to 6 Å on each side of the interface, and the same atoms of each slab alone, for up to three pairs of endings. The values are those of the pair with the highest work of separation less the cost of its two cuts, which is the potential's less what the bare slabs gain in DFT. Band edges are those of the unstrained bulk crystals in HSE06, plus any spin–orbit shift from r²SCAN in VASP, lined up by the atoms' potentials in each slab's middle, and followed to the interface along any field there.", "check_against_measurements": {"summary": "The valence offsets were compared with published measurements on 103 pairs, whatever face was measured, and the conduction offsets on 40, many of them derived from measured gaps. They were 0.91 and 0.93 eV off (root mean square). Half of the valence offsets were within 0.38 eV, but 19 missed by over 1 eV, and the worst by 3.9 eV. Sorted afterwards, those with a face that is said to be made neutral by a partly filled plane, or with a warning of a field, did no better than predicting no change, and those with a gap of over 6 eV were about 1.2 eV off. The work and the dipole are unchecked. About a fifth of the library was added after this comparison: most of its magnets, ordered alloys and semimetals, every crystal of over 24 atoms, and those with Pr, Nd or a noble gas.", "properties": {"valence offset": {"bar": "missed, with a mean error in a change of 0.92 eV, against a bar of 0.35 and 1.76 for predicting no change", "least_change_taken_as_resolved": "0.95 eV"}, "conduction offset": {"bar": "missed, with a mean error in a change of 0.70 eV, against a bar of 0.35 and 1.42 for predicting no change", "least_change_taken_as_resolved": "0.95 eV"}}}, "known_limit": "Our DFT code often warns that a k-mesh, which is shifted off Γ, lacks the crystal's symmetry. For 107 bulk crystals with that warning, the HSE06 gaps were within 0.1 eV of VASP's. Its effect on the slabs is untested.", "warnings": ["Nothing tests how far the two crystals would react in time, or whether this interface could be grown. Other faces, endings or oxygen contents can give very different values."], "substrate": {"formula": "CaH2", "space_group": "Pnma", "lattice_lengths_A": [5.885, 3.543, 6.763], "face": "(001)", "cells_in_the_ending": 1, "outer_planes_before_relaxing": "H, CaH at 0.6 Å, CaH at 1.8 Å, H at 2.4 Å", "on_the_relaxed_bare_face": "each element's outermost atom lies at a depth of 0.0 Å for H and 0.5 Å for Ca", "hse06_gap_eV": 4.13, "r2scan_rvv10_gap_without_spin_orbit_coupling_eV": 3.54, "spin_orbit_coupling_included": false, "bare_ionisation_energy_eV": 5.18, "bare_electron_affinity_eV": 1.05}, "film": {"formula": "CaCrO4", "space_group": "I4_1/amd", "lattice_lengths_A": [7.217, 7.217, 6.256], "face": "(110)", "cells_in_the_ending": 1, "outer_planes_before_relaxing": "O₂, CaCr at 0.9 Å, O₂ at 1.9 Å, O₂ at 2.6 Å", "on_the_relaxed_bare_face": "each element's outermost atom lies at a depth of 0.0 Å for O, 0.9 Å for Cr and 1.1 Å for Ca", "note": "The lattice lengths are the unstrained crystal's, and the bare levels the strained film's.", "hse06_gap_eV": 3.56, "r2scan_rvv10_gap_without_spin_orbit_coupling_eV": 2.47, "spin_orbit_coupling_included": false, "bare_ionisation_energy_eV": 8.64, "bare_electron_affinity_eV": 5.08}, "fit": "2 cells of CaCrO₄(110) on 3 of CaH₂(001), with [1-1-1] along [100], in 62.5 Å² and 204 atoms; the film is strained by +1.6% and −3.6% in the plane and +0.0% along its normal", "values": {"valence_offset_eV": -2.71, "conduction_offset_eV": -3.28, "work_of_separation_J_per_m2": 0.61, "shortest_distance_across_A": 2.34, "interface_dipole_eV": 0.76, "alignment": "staggered (type II), with the lower conduction edge in CaCrO₄ and the higher valence edge in CaH₂"}, "standard_errors": {}, "definitions": {"valence_offset_eV": "The film's valence edge less the substrate's.", "conduction_offset_eV": "The film's conduction edge less the substrate's.", "work_of_separation_J_per_m2": "The energy to part the interface into two relaxed slabs, with the film still strained.", "shortest_distance_across_A": "The shortest distance between an atom of the substrate and one of the film.", "interface_dipole_eV": "How far joining raises the film's levels against the substrate's, from where a common vacuum level puts them."}, "search": ["the learned potential PET-MAD, with D3's dispersion, relaxed 32 placings, and has a work of separation of 0.73 J/m² for this one", "CaH₂ ends, before relaxing and in one cell of its face, in H, CaH at 0.6 Å, CaH at 1.8 Å, H at 2.4 Å", "CaCrO₄ ends, before relaxing and in one cell of its face, in O₂, CaCr at 0.9 Å, O₂ at 1.9 Å, O₂ at 2.6 Å"], "other_endings": [], "bonding": "shortest distance across 2.34 Å (O–Ca, the film's atom first); contacts within 1.17 times their covalent radii and 0.7 Å of both atoms' shortest: O–Ca 6.4 per nm² at 2.34–2.59 Å, Cr–Ca 1.6 per nm² at 3.11 Å", "structure": {"cell_A": [[0.0, 5.885, 0.0], [-10.628, 0.0, 0.0], [0.0, 0.0, 53.76]], "symbols": "H Ca H H Ca H H Ca H H Ca H H Ca H H Ca H H Ca H H Ca H H Ca H H Ca H H Ca H H Ca H H Ca H H Ca H H Ca H H Ca H H Ca H H Ca H H Ca H H Ca H H Ca H H Ca H H Ca H H Ca H H Ca H H Ca H H Ca H H Ca H H Ca H H Ca H H Ca H H Ca H H Ca H H Ca H H Ca H H Ca H O O Ca Cr O O O O Ca Cr O O O O Ca Cr O O O O Ca Cr O O O O Ca Cr O O O O Ca Cr O O O O Ca Cr O O O O Ca Cr O O O O Ca Cr O O O O Ca Cr O O O O Ca Cr O O O O Ca Cr O O O O Ca Cr O O O O Ca Cr O O O O Ca Cr O O O O Ca Cr O O", "substrate_atoms": 108, "positions_from_the_learned_potential_A": [[-4.43, 3.16, 6.69], [-6.2, 4.4, 7.18], [-6.2, 0.76, 7.15], [-4.43, 5.1, 8.31], [-4.43, 1.44, 8.42], [-6.2, 3.07, 9.02], [-6.2, 0.14, 9.93], [-4.43, 4.36, 10.38], [-4.43, 2.08, 10.62], [-6.2, 3.79, 11.58], [-6.2, 1.53, 11.85], [-4.43, 5.73, 12.28], [-4.43, 2.78, 13.28], [-6.2, 4.47, 13.71], [-6.2, 0.85, 13.99], [-4.43, 5.04, 14.96], [-4.43, 1.41, 15.23], [-6.2, 3.1, 15.66], [-6.2, 0.16, 16.67], [-4.43, 4.35, 17.1], [-4.43, 2.1, 17.37], [-6.2, 3.79, 18.34], [-6.2, 1.53, 18.61], [-4.43, 5.73, 19.04], [-4.43, 2.78, 20.05], [-6.2, 4.47, 20.48], [-6.2, 0.84, 20.7], [-4.44, 5.03, 21.66], [-4.44, 1.39, 21.99], [-6.21, 3.12, 22.37], [-6.3, 0.15, 23.25], [-4.45, 4.33, 23.83], [-4.52, 2.19, 24.04], [-6.19, 3.77, 25.41], [-6.24, 1.43, 25.3], [-4.49, 0.17, 25.06], [-0.89, 3.16, 6.69], [-2.66, 4.4, 7.18], [-2.66, 0.76, 7.15], [-0.89, 5.1, 8.31], [-0.89, 1.44, 8.42], [-2.66, 3.07, 9.02], [-2.66, 0.14, 9.93], [-0.89, 4.36, 10.38], [-0.89, 2.08, 10.62], [-2.66, 3.79, 11.58], [-2.66, 1.53, 11.85], [-0.89, 5.73, 12.28], [-0.89, 2.78, 13.28], [-2.66, 4.47, 13.71], [-2.66, 0.85, 13.99], [-0.89, 5.04, 14.96], [-0.89, 1.41, 15.23], [-2.66, 3.1, 15.66], [-2.66, 0.16, 16.67], [-0.89, 4.35, 17.1], [-0.89, 2.1, 17.37], [-2.66, 3.79, 18.34], [-2.66, 1.53, 18.61], [-0.89, 5.73, 19.04], [-0.89, 2.78, 20.05], [-2.66, 4.47, 20.48], [-2.66, 0.84, 20.69], [-0.88, 5.01, 21.68], [-0.87, 1.4, 21.95], [-2.7, 3.05, 22.34], [-2.61, 0.14, 23.17], [-0.89, 4.38, 23.94], [-0.87, 2.16, 24.0], [-2.71, 3.67, 25.09], [-2.68, 1.4, 25.09], [-0.82, 0.19, 25.53], [-7.97, 3.16, 6.69], [-9.74, 4.4, 7.18], [-9.75, 0.76, 7.15], [-7.97, 5.1, 8.31], [-7.97, 1.44, 8.42], [-9.75, 3.07, 9.02], [-9.74, 0.14, 9.93], [-7.97, 4.36, 10.38], [-7.97, 2.08, 10.62], [-9.74, 3.79, 11.58], [-9.74, 1.53, 11.85], [-7.97, 5.73, 12.28], [-7.97, 2.78, 13.28], [-9.74, 4.47, 13.71], [-9.74, 0.85, 13.99], [-7.97, 5.04, 14.96], [-7.97, 1.41, 15.23], [-9.74, 3.1, 15.66], [-9.74, 0.16, 16.67], [-7.97, 4.35, 17.1], [-7.97, 2.1, 17.37], [-9.74, 3.79, 18.34], [-9.74, 1.53, 18.61], [-7.97, 5.73, 19.04], [-7.97, 2.78, 20.05], [-9.74, 4.47, 20.48], [-9.74, 0.83, 20.68], [-7.97, 5.03, 21.66], [-7.98, 1.4, 21.96], [-9.7, 3.03, 22.29], [-9.69, 0.2, 23.25], [-7.94, 4.38, 23.87], [-7.92, 2.13, 24.05], [-9.69, 3.75, 24.87], [-9.71, 1.55, 25.22], [-7.97, 5.86, 25.71], [-5.61, 3.19, 47.07], [-2.91, 2.83, 47.06], [-1.61, 4.49, 45.95], [-4.26, 3.02, 46.18], [-4.6, 1.7, 45.23], [-3.94, 4.36, 45.25], [-6.53, 5.78, 44.38], [-1.99, 0.26, 44.39], [-4.26, 0.08, 43.51], [-6.92, 4.49, 43.46], [-5.59, 4.17, 42.56], [-2.92, 1.86, 42.55], [-2.92, 4.82, 41.87], [-5.6, 1.21, 41.87], [-4.26, 3.02, 40.94], [-6.92, 1.55, 40.95], [-2.04, 3.23, 39.99], [-6.48, 2.81, 39.99], [-3.82, 1.34, 39.33], [-4.7, 4.7, 39.33], [-6.92, 4.49, 38.38], [-4.26, 0.08, 38.37], [-2.97, 5.74, 37.39], [-5.56, 0.3, 37.39], [-5.56, 3.24, 36.83], [-2.96, 2.8, 36.82], [-1.6, 4.49, 35.84], [-4.26, 3.02, 35.85], [-4.7, 1.76, 34.88], [-3.82, 4.28, 34.89], [-6.48, 5.75, 34.23], [-2.04, 0.28, 34.22], [-4.26, 0.07, 33.28], [-6.92, 4.49, 33.27], [-5.6, 4.18, 32.33], [-2.92, 1.9, 32.34], [-2.9, 4.85, 31.66], [-5.65, 1.27, 31.6], [-4.32, 3.09, 30.75], [-6.94, 1.56, 30.64], [-2.09, 3.24, 29.8], [-6.55, 2.84, 29.68], [-3.87, 1.19, 29.41], [-4.59, 4.56, 28.7], [-6.95, 4.55, 27.94], [-4.28, 0.21, 28.18], [-2.97, 0.35, 27.17], [-5.66, 0.7, 27.44], [-0.3, 0.25, 47.07], [-8.23, 5.77, 47.06], [-6.92, 1.55, 45.95], [-9.58, 0.08, 46.18], [-9.91, 4.64, 45.23], [-9.25, 1.41, 45.25], [-1.22, 2.84, 44.38], [-7.31, 3.2, 44.39], [-9.58, 3.02, 43.51], [-1.6, 1.55, 43.46], [-0.28, 1.23, 42.56], [-8.24, 4.8, 42.55], [-8.23, 1.88, 41.87], [-0.29, 4.15, 41.87], [-9.58, 0.08, 40.94], [-1.6, 4.49, 40.95], [-7.35, 0.28, 39.99], [-1.17, 5.75, 39.99], [-9.14, 4.28, 39.33], [-10.01, 1.75, 39.33], [-1.61, 1.55, 38.38], [-9.58, 3.02, 38.37], [-8.28, 2.8, 37.39], [-0.25, 3.24, 37.39], [-0.24, 0.29, 36.83], [-8.28, 5.74, 36.82], [-6.92, 1.55, 35.84], [-9.58, 0.07, 35.85], [-10.01, 4.7, 34.88], [-9.14, 1.34, 34.89], [-1.17, 2.81, 34.23], [-7.35, 3.23, 34.22], [-9.58, 3.02, 33.28], [-1.6, 1.55, 33.27], [-0.29, 1.19, 32.34], [-8.24, 4.82, 32.35], [-8.25, 1.88, 31.56], [-0.28, 4.08, 31.64], [-9.52, 0.01, 30.74], [-1.6, 4.47, 30.77], [-7.31, 0.22, 29.75], [-1.1, 5.72, 29.84], [-9.27, 4.38, 28.67], [-9.86, 1.79, 29.16], [-1.54, 1.52, 28.53], [-9.56, 2.91, 28.0], [-8.24, 2.53, 27.08], [-0.27, 2.78, 27.04]], "relaxed_positions_A": [[-4.43, 3.16, 6.69], [-6.2, 4.4, 7.18], [-6.2, 0.76, 7.15], [-4.43, 5.1, 8.31], [-4.43, 1.44, 8.42], [-6.2, 3.07, 9.02], [-6.2, 0.14, 9.93], [-4.43, 4.36, 10.38], [-4.43, 2.08, 10.62], [-6.2, 3.79, 11.58], [-6.2, 1.53, 11.85], [-4.43, 5.73, 12.28], [-4.43, 2.78, 13.28], [-6.2, 4.47, 13.71], [-6.2, 0.85, 13.99], [-4.43, 5.04, 14.96], [-4.43, 1.41, 15.23], [-6.2, 3.1, 15.66], [-6.2, 0.16, 16.67], [-4.43, 4.35, 17.1], [-4.43, 2.1, 17.37], [-6.2, 3.79, 18.34], [-6.2, 1.53, 18.61], [-4.43, 5.73, 19.04], [-4.43, 2.78, 20.05], [-6.2, 4.47, 20.48], [-6.2, 0.85, 20.73], [-4.43, 5.04, 21.71], [-4.45, 1.41, 21.97], [-6.21, 3.14, 22.45], [-6.31, 0.16, 23.34], [-4.45, 4.34, 23.85], [-4.53, 2.19, 24.07], [-6.17, 3.79, 25.55], [-6.25, 1.46, 25.31], [-4.51, 0.17, 25.11], [-0.89, 3.16, 6.69], [-2.66, 4.4, 7.18], [-2.66, 0.76, 7.15], [-0.89, 5.1, 8.31], [-0.89, 1.44, 8.42], [-2.66, 3.07, 9.02], [-2.66, 0.14, 9.93], [-0.89, 4.36, 10.38], [-0.89, 2.08, 10.62], [-2.66, 3.79, 11.58], [-2.66, 1.53, 11.85], [-0.89, 5.73, 12.28], [-0.89, 2.78, 13.28], [-2.66, 4.47, 13.71], [-2.66, 0.85, 13.99], [-0.89, 5.04, 14.96], [-0.89, 1.41, 15.23], [-2.66, 3.1, 15.66], [-2.66, 0.16, 16.67], [-0.89, 4.35, 17.1], [-0.89, 2.1, 17.37], [-2.66, 3.79, 18.34], [-2.66, 1.53, 18.61], [-0.89, 5.73, 19.04], [-0.89, 2.78, 20.05], [-2.66, 4.47, 20.48], [-2.67, 0.84, 20.73], [-0.87, 5.0, 21.74], [-0.87, 1.4, 21.94], [-2.68, 3.05, 22.45], [-2.58, 0.12, 23.28], [-0.88, 4.37, 23.94], [-0.87, 2.12, 24.06], [-2.7, 3.7, 25.19], [-2.71, 1.43, 25.07], [-0.81, 0.4, 26.01], [-7.97, 3.16, 6.69], [-9.74, 4.4, 7.18], [-9.75, 0.76, 7.15], [-7.97, 5.1, 8.31], [-7.97, 1.44, 8.42], [-9.75, 3.07, 9.02], [-9.74, 0.14, 9.93], [-7.97, 4.36, 10.38], [-7.97, 2.08, 10.62], [-9.74, 3.79, 11.58], [-9.74, 1.53, 11.85], [-7.97, 5.73, 12.28], [-7.97, 2.78, 13.28], [-9.74, 4.47, 13.71], [-9.74, 0.85, 13.99], [-7.97, 5.04, 14.96], [-7.97, 1.41, 15.23], [-9.74, 3.1, 15.66], [-9.74, 0.16, 16.67], [-7.97, 4.35, 17.1], [-7.97, 2.1, 17.37], [-9.74, 3.79, 18.34], [-9.74, 1.53, 18.61], [-7.97, 5.73, 19.04], [-7.97, 2.78, 20.05], [-9.74, 4.47, 20.48], [-9.74, 0.84, 20.73], [-7.98, 5.03, 21.71], [-7.98, 1.41, 21.97], [-9.72, 3.06, 22.41], [-9.72, 0.19, 23.39], [-7.96, 4.39, 23.88], [-7.92, 2.15, 24.09], [-9.7, 3.81, 24.98], [-9.7, 1.6, 25.25], [-7.95, 5.84, 25.86], [-5.59, 3.17, 47.0], [-2.89, 2.81, 46.99], [-1.59, 4.47, 45.88], [-4.24, 3.0, 46.11], [-4.58, 1.68, 45.16], [-3.92, 4.33, 45.18], [-6.52, 5.76, 44.32], [-1.97, 0.24, 44.32], [-4.24, 0.05, 43.45], [-6.9, 4.47, 43.4], [-5.58, 4.15, 42.49], [-2.9, 1.83, 42.48], [-2.9, 4.8, 41.8], [-5.59, 1.18, 41.8], [-4.24, 3.0, 40.87], [-6.9, 1.52, 40.88], [-2.02, 3.2, 39.92], [-6.46, 2.78, 39.92], [-3.81, 1.31, 39.27], [-4.68, 4.67, 39.26], [-6.9, 4.46, 38.31], [-4.24, 0.05, 38.3], [-2.95, 5.72, 37.32], [-5.54, 0.27, 37.33], [-5.54, 3.21, 36.76], [-2.95, 2.77, 36.76], [-1.59, 4.47, 35.77], [-4.24, 2.99, 35.78], [-4.68, 1.73, 34.82], [-3.81, 4.26, 34.82], [-6.46, 5.73, 34.16], [-2.02, 0.26, 34.16], [-4.24, 0.05, 33.21], [-6.9, 4.47, 33.2], [-5.59, 4.15, 32.28], [-2.9, 1.88, 32.29], [-2.9, 4.79, 31.59], [-5.62, 1.27, 31.59], [-4.3, 3.06, 30.63], [-6.92, 1.54, 30.63], [-2.0, 3.17, 29.75], [-6.55, 2.82, 29.67], [-3.79, 1.18, 29.38], [-4.63, 4.54, 28.72], [-6.96, 4.58, 27.81], [-4.3, 0.18, 28.19], [-3.07, 0.23, 27.11], [-5.66, 0.72, 27.45], [-0.28, 0.22, 47.0], [-8.21, 5.75, 46.99], [-6.9, 1.52, 45.88], [-9.56, 0.05, 46.11], [-9.89, 4.62, 45.16], [-9.23, 1.39, 45.18], [-1.2, 2.82, 44.32], [-7.29, 3.18, 44.32], [-9.56, 3.0, 43.45], [-1.59, 1.52, 43.4], [-0.26, 1.21, 42.49], [-8.22, 4.78, 42.48], [-8.21, 1.86, 41.8], [-0.27, 4.12, 41.8], [-9.56, 0.05, 40.87], [-1.59, 4.46, 40.88], [-7.34, 0.26, 39.92], [-1.15, 5.73, 39.92], [-9.12, 4.25, 39.27], [-9.99, 1.73, 39.26], [-1.59, 1.52, 38.31], [-9.56, 2.99, 38.3], [-8.26, 2.78, 37.32], [-0.23, 3.22, 37.33], [-0.23, 0.27, 36.76], [-8.26, 5.72, 36.76], [-6.9, 1.52, 35.77], [-9.56, 0.05, 35.78], [-9.99, 4.67, 34.82], [-9.12, 1.31, 34.82], [-1.15, 2.78, 34.16], [-7.34, 3.2, 34.16], [-9.56, 2.99, 33.21], [-1.59, 1.52, 33.2], [-0.27, 1.17, 32.28], [-8.23, 4.8, 32.3], [-8.25, 1.85, 31.55], [-0.26, 4.08, 31.62], [-9.51, 0.0, 30.66], [-1.57, 4.42, 30.71], [-7.28, 0.21, 29.74], [-1.11, 5.68, 29.78], [-9.2, 4.38, 28.78], [-9.88, 1.75, 29.13], [-1.49, 1.41, 28.32], [-9.54, 2.95, 28.06], [-8.26, 2.58, 27.09], [-0.24, 2.98, 27.1]], "largest_force_eV_per_A": 0.066}, "run_times": ["structure search with the learned potential PET-MAD and D3 (204 atoms): 342 s on 16 vCPUs (Intel Xeon).", "r²SCAN+rVV10 potentials and edges of a bulk crystal in our DFT code, 2 runs (12 atoms): 4 to 6 s each on 16 vCPUs (AMD EPYC, Intel Xeon).", "HSE06 band edges of a bulk crystal in our DFT code, 2 runs (12 atoms): 5 to 11 s each on 16 vCPUs (AMD EPYC, Intel Xeon).", "r²SCAN+rVV10 relaxation of a slab in our DFT code, 3 runs (96 to 204 atoms): 127 to 1,162 s each on 16 vCPUs (Intel Xeon).", "r²SCAN+rVV10 single point of a slab in our DFT code, 3 runs (96 to 204 atoms): 39 to 228 s each on 16 vCPUs (Intel Xeon)."]}